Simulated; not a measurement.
{"material": "P6₃/m Ba₄Ta₂O₉(10-12) on Pnma Mg₂SiO₄(100)", "family": "junctions of semiconductors and insulators", "design": {"substrate": "Mg2SiO4", "film": "Ba4Ta2O9", "fit": 1}, "method": "One abrupt interface between two stoichiometric slabs in vacuum, at 0 K, with the film strained to the substrate. Indices are on the axes of each space group's standard setting. Each crystal was relaxed beforehand in r²SCAN+rVV10 in VASP. The learned potential PET-MAD ranked its faces and endings, and with D3 chose the arrangement, and but for magnetic metals and some other magnets set the film's thinning and inner displacements and each slab's far face, which DFT holds as they are. r²SCAN+rVV10 in our DFT code (PAW, 480 eV, dipole correction) relaxed up to 6 Å on each side of the interface, and the same atoms of each slab alone, for up to three pairs of endings. The values are those of the pair with the highest work of separation less the cost of its two cuts, which is the potential's less what the bare slabs gain in DFT. Band edges are those of the unstrained bulk crystals in HSE06, plus any spin–orbit shift from r²SCAN in VASP, lined up by the atoms' potentials in each slab's middle, and followed to the interface along any field there.", "check_against_measurements": {"summary": "The valence offsets were compared with published measurements on 103 pairs, whatever face was measured, and the conduction offsets on 40, many of them derived from measured gaps. They were 0.91 and 0.93 eV off (root mean square). Half of the valence offsets were within 0.38 eV, but 19 missed by over 1 eV, and the worst by 3.9 eV. Sorted afterwards, those with a face that is said to be made neutral by a partly filled plane, or with a warning of a field, did no better than predicting no change, and those with a gap of over 6 eV were about 1.2 eV off. The work and the dipole are unchecked. About a fifth of the library was added after this comparison: most of its magnets, ordered alloys and semimetals, every crystal of over 24 atoms, and those with Pr, Nd or a noble gas.", "properties": {"valence offset": {"bar": "missed, with a mean error in a change of 0.92 eV, against a bar of 0.35 and 1.76 for predicting no change", "least_change_taken_as_resolved": "0.95 eV"}, "conduction offset": {"bar": "missed, with a mean error in a change of 0.70 eV, against a bar of 0.35 and 1.42 for predicting no change", "least_change_taken_as_resolved": "0.95 eV"}}}, "warnings": ["Only those faces of Mg₂SiO₄ that have small cells were tried, so it may have one of lower energy.", "Only those faces of Ba₄Ta₂O₉ that have small cells were tried, so it may have one of lower energy.", "Nothing tests how far the two crystals would react in time, or whether this interface could be grown. Other faces, endings or oxygen contents can give very different values."], "caution": "Some of these results are doubtful; see the notes after them.", "substrate": {"formula": "Mg2SiO4", "space_group": "Pnma", "lattice_lengths_A": [10.116, 5.941, 4.739], "face": "(100)", "cells_in_the_ending": 1, "outer_planes_before_relaxing": "Mg, O₂ at 0.6 Å, SiO at 1.3 Å, O at 1.7 Å", "on_the_relaxed_bare_face": "each element's outermost atom lies at a depth of 0.0 Å for Mg, 0.2 Å for O and 0.9 Å for Si", "hse06_gap_eV": 6.78, "r2scan_rvv10_gap_without_spin_orbit_coupling_eV": 5.67, "spin_orbit_coupling_included": false, "bare_ionisation_energy_eV": 6.59, "bare_electron_affinity_eV": -0.19}, "film": {"formula": "Ba4Ta2O9", "space_group": "P6_3/m", "lattice_lengths_A": [6.069, 6.069, 16.417], "face": "(10-12)", "cells_in_the_ending": 1, "outer_planes_before_relaxing": "O, BaO at 0.7 Å, BaO₂ at 1.1 Å, Ta at 1.4 Å (the cut goes through a plane of Ba₃O₃, and leaves it partly filled, with BaO)", "on_the_relaxed_bare_face": "each element's outermost atom lies at a depth of 0.0 Å for O, 0.4 Å for Ba and 1.0 Å for Ta", "note": "The lattice lengths are the unstrained crystal's, and the bare levels the strained film's.", "hse06_gap_eV": 5.6, "r2scan_rvv10_gap_without_spin_orbit_coupling_eV": 4.56, "spin_orbit_coupling_included": true, "bare_ionisation_energy_eV": 5.47, "bare_electron_affinity_eV": -0.13}, "fit": "1 cell of Ba₄Ta₂O₉(10-12) on 4 of Mg₂SiO₄(100), with [1-210] along [010], in 112.6 Å² and 374 atoms; the film is strained by −2.1% and −2.8% in the plane and +2.4% along its normal", "values": {"valence_offset_eV": 0.67, "conduction_offset_eV": -0.51, "work_of_separation_J_per_m2": 1.23, "shortest_distance_across_A": 1.89, "interface_dipole_eV": -0.45, "alignment": "straddling (type I), with the lower conduction edge in Ba₄Ta₂O₉ and the higher valence edge in Ba₄Ta₂O₉"}, "standard_errors": {}, "definitions": {"valence_offset_eV": "The film's valence edge less the substrate's.", "conduction_offset_eV": "The film's conduction edge less the substrate's.", "work_of_separation_J_per_m2": "The energy to part the interface into two relaxed slabs, with the film still strained.", "shortest_distance_across_A": "The shortest distance between an atom of the substrate and one of the film.", "interface_dipole_eV": "How far joining raises the film's levels against the substrate's, from where a common vacuum level puts them."}, "search": ["the learned potential PET-MAD, with D3's dispersion, relaxed 32 placings, and has a work of separation of 1.32 J/m² for this one", "Mg₂SiO₄ ends, before relaxing and in one cell of its face, in Mg, O₂ at 0.6 Å, SiO at 1.3 Å, O at 1.7 Å", "Ba₄Ta₂O₉ ends, before relaxing and in one cell of its face, in O, BaO at 0.7 Å, BaO₂ at 1.1 Å, Ta at 1.4 Å (the cut goes through a plane of Ba₃O₃, and leaves it partly filled, with BaO)"], "other_endings": [], "bonding": "shortest distance across 1.89 Å (O–Mg, the film's atom first); contacts within 1.17 times their covalent radii and 0.7 Å of both atoms' shortest: O–Mg 3.6 per nm² at 1.89–2.23 Å, Ba–O 6.2 per nm² at 2.65–3.17 Å, Ba–Si 1.8 per nm² at 3.16–3.73 Å", "structure": {"cell_A": [[0.0, 5.941, 0.0], [-18.957, 0.0, 0.0], [0.0, 0.0, 57.6]], "symbols": "Mg O O Si O O Mg Mg O O Si O O Mg Mg O O Si O O Mg Mg O O Si O O Mg Mg O O Si O O Mg Mg O O Si O O Mg Mg O O Si O O Mg Mg O O Si O O Mg Mg O O Si O O Mg Mg O O Si O O Mg Mg O O Si O O Mg Mg O O Si O O Mg Mg O O Si O O Mg Mg O O Si O O Mg Mg O O Si O O Mg Mg O O Si O O Mg Mg O O Si O O Mg Mg O O Si O O Mg Mg O O Si O O Mg Mg O O Si O O Mg Mg O O Si O O Mg Mg O O Si O O Mg Mg O O Si O O Mg Mg O O Si O O Mg Mg O O Si O O Mg Mg O O Si O O Mg Mg O O Si O O Mg Mg O O Si O O Mg Mg O O Si O O Mg Mg O O Si O O Mg Mg O O Si O O Mg Mg O O Si O O Mg O O Ba O O Ba Ta O O O Ba O O Ta Ba Ba Ta O O Ba O O O O Ta Ba O O O Ba Ba O O O Ba Ta O O O O Ba O O Ta Ba Ba Ta O O Ba O O O O Ta Ba O O O Ba Ba O O O Ba Ta O O O O Ba O O Ta Ba Ba Ta O O Ba O O O O Ta Ba O O O Ba Ba O O O Ba Ta O O O O Ba O O Ta Ba Ba Ta O O Ba O O O O Ta Ba O O O Ba Ba O O O Ba Ta O O O O Ba O O Ta Ba Ba Ta O O Ba O O O Ta Ba O O Ba O O", "substrate_atoms": 224, "positions_from_the_learned_potential_A": [[-12.04, 4.46, 7.26], [-12.89, 0.15, 7.47], [-12.89, 2.82, 7.47], [-12.24, 1.49, 8.14], [-10.65, 1.49, 8.3], [-10.75, 4.46, 8.65], [-14.25, 2.93, 9.13], [-14.25, 0.05, 9.13], [-12.95, 1.49, 9.66], [-13.1, 4.46, 10.05], [-11.49, 4.46, 10.15], [-10.79, 5.75, 10.84], [-10.79, 3.16, 10.84], [-11.83, 1.49, 11.38], [-14.17, 4.46, 11.95], [-13.16, 0.19, 12.56], [-13.16, 2.78, 12.56], [-13.87, 1.49, 13.26], [-10.75, 1.49, 13.29], [-10.53, 4.46, 13.66], [-11.85, 2.97, 14.21], [-11.85, 0.0, 14.21], [-13.16, 1.49, 14.76], [-12.95, 4.46, 15.14], [-9.83, 4.46, 15.17], [-10.54, 5.75, 15.87], [-10.54, 3.16, 15.87], [-9.52, 1.49, 16.48], [-11.89, 4.46, 17.01], [-12.91, 0.19, 17.62], [-12.91, 2.78, 17.62], [-12.2, 1.49, 18.32], [-10.58, 1.49, 18.35], [-10.8, 4.46, 18.72], [-14.22, 2.97, 19.27], [-14.22, 0.0, 19.27], [-12.9, 1.49, 19.82], [-13.12, 4.46, 20.2], [-11.5, 4.46, 20.22], [-10.79, 5.75, 20.93], [-10.79, 3.16, 20.93], [-11.79, 1.49, 21.53], [-14.2, 4.46, 22.09], [-13.15, 0.19, 22.66], [-13.15, 2.78, 22.66], [-13.86, 1.49, 23.35], [-10.72, 1.49, 23.53], [-10.59, 4.46, 23.86], [-11.9, 3.01, 24.36], [-11.9, 5.9, 24.35], [-13.14, 1.48, 24.84], [-13.01, 4.46, 25.3], [-9.86, 4.46, 25.36], [-10.57, 5.74, 26.1], [-10.57, 3.17, 26.1], [-9.78, 1.49, 26.19], [-7.3, 4.46, 7.26], [-8.16, 0.15, 7.47], [-8.15, 2.82, 7.47], [-7.5, 1.49, 8.14], [-5.91, 1.49, 8.3], [-6.01, 4.46, 8.65], [-9.51, 2.93, 9.13], [-9.51, 0.05, 9.13], [-8.21, 1.49, 9.66], [-8.36, 4.46, 10.05], [-6.76, 4.46, 10.15], [-6.05, 5.75, 10.84], [-6.05, 3.16, 10.84], [-7.09, 1.49, 11.38], [-9.43, 4.46, 11.95], [-8.42, 0.19, 12.56], [-8.42, 2.78, 12.56], [-9.13, 1.49, 13.26], [-6.01, 1.49, 13.29], [-5.79, 4.46, 13.66], [-7.11, 2.97, 14.21], [-7.11, 0.0, 14.21], [-8.43, 1.49, 14.76], [-8.21, 4.46, 15.14], [-5.09, 4.46, 15.17], [-5.8, 5.75, 15.87], [-5.8, 3.16, 15.87], [-4.78, 1.49, 16.48], [-7.15, 4.46, 17.01], [-8.17, 0.19, 17.62], [-8.17, 2.78, 17.62], [-7.46, 1.49, 18.32], [-5.84, 1.49, 18.35], [-6.06, 4.46, 18.72], [-9.48, 2.97, 19.27], [-9.48, 0.0, 19.27], [-8.16, 1.49, 19.82], [-8.38, 4.46, 20.2], [-6.76, 4.46, 20.22], [-6.05, 5.75, 20.93], [-6.05, 3.16, 20.93], [-7.04, 1.48, 21.56], [-9.42, 4.46, 22.11], [-8.43, 0.18, 22.69], [-8.43, 2.79, 22.69], [-9.1, 1.48, 23.38], [-6.01, 1.48, 23.43], [-5.84, 4.46, 23.88], [-7.06, 2.99, 24.47], [-7.06, 5.92, 24.48], [-8.4, 1.49, 24.9], [-8.28, 4.46, 25.26], [-5.08, 4.45, 25.41], [-5.71, 5.83, 26.05], [-5.72, 3.07, 26.04], [-4.56, 1.48, 26.5], [-2.56, 4.46, 7.26], [-3.42, 0.15, 7.47], [-3.41, 2.82, 7.47], [-2.76, 1.49, 8.14], [-1.18, 1.49, 8.3], [-1.27, 4.46, 8.65], [-4.77, 2.93, 9.13], [-4.78, 0.05, 9.13], [-3.47, 1.49, 9.66], [-3.62, 4.46, 10.05], [-2.02, 4.46, 10.15], [-1.31, 5.75, 10.84], [-1.31, 3.16, 10.84], [-2.35, 1.49, 11.38], [-4.69, 4.46, 11.95], [-3.68, 0.19, 12.56], [-3.68, 2.78, 12.56], [-4.39, 1.49, 13.26], [-1.27, 1.49, 13.29], [-1.05, 4.46, 13.66], [-2.37, 2.97, 14.21], [-2.37, 0.0, 14.21], [-3.69, 1.49, 14.76], [-3.47, 4.46, 15.14], [-0.35, 4.46, 15.17], [-1.06, 5.75, 15.87], [-1.06, 3.16, 15.87], [-0.04, 1.49, 16.48], [-2.41, 4.46, 17.01], [-3.43, 0.19, 17.62], [-3.43, 2.78, 17.62], [-2.72, 1.49, 18.32], [-1.1, 1.49, 18.35], [-1.32, 4.46, 18.72], [-4.74, 2.97, 19.27], [-4.74, 0.0, 19.27], [-3.42, 1.49, 19.82], [-3.64, 4.46, 20.2], [-2.02, 4.46, 20.22], [-1.31, 5.75, 20.93], [-1.31, 3.16, 20.93], [-2.34, 1.48, 21.54], [-4.74, 4.46, 22.15], [-3.7, 0.19, 22.63], [-3.7, 2.77, 22.62], [-4.4, 1.48, 23.35], [-1.25, 1.48, 23.38], [-1.1, 4.46, 23.63], [-2.42, 3.01, 24.29], [-2.42, 5.9, 24.3], [-3.62, 1.48, 24.81], [-3.5, 4.45, 25.13], [-0.33, 4.45, 25.08], [-0.96, 5.75, 25.82], [-0.97, 3.15, 25.79], [-0.26, 1.48, 26.34], [-16.78, 4.46, 7.26], [-17.63, 0.15, 7.47], [-17.63, 2.82, 7.47], [-16.98, 1.49, 8.14], [-15.39, 1.49, 8.3], [-15.49, 4.46, 8.65], [-0.04, 2.93, 9.13], [-0.04, 0.05, 9.13], [-17.69, 1.49, 9.66], [-17.84, 4.46, 10.05], [-16.23, 4.46, 10.15], [-15.53, 5.75, 10.84], [-15.53, 3.16, 10.84], [-16.57, 1.49, 11.38], [-18.91, 4.46, 11.95], [-17.89, 0.19, 12.56], [-17.89, 2.78, 12.56], [-18.61, 1.49, 13.26], [-15.49, 1.49, 13.29], [-15.27, 4.46, 13.66], [-16.59, 2.97, 14.21], [-16.59, 0.0, 14.21], [-17.9, 1.49, 14.76], [-17.69, 4.46, 15.14], [-14.57, 4.46, 15.17], [-15.28, 5.75, 15.87], [-15.28, 3.16, 15.87], [-14.26, 1.49, 16.48], [-16.63, 4.46, 17.01], [-17.65, 0.19, 17.62], [-17.65, 2.78, 17.62], [-16.94, 1.49, 18.32], [-15.32, 1.49, 18.35], [-15.53, 4.46, 18.72], [0.0, 2.97, 19.27], [0.0, 0.0, 19.27], [-17.64, 1.49, 19.82], [-17.86, 4.46, 20.2], [-16.24, 4.46, 20.22], [-15.53, 5.75, 20.93], [-15.53, 3.16, 20.93], [-16.56, 1.49, 21.54], [-18.91, 4.46, 22.03], [-17.87, 0.2, 22.66], [-17.87, 2.78, 22.66], [-18.6, 1.49, 23.35], [-15.47, 1.49, 23.42], [-15.26, 4.46, 23.85], [-16.6, 2.99, 24.35], [-16.6, 5.93, 24.35], [-17.87, 1.48, 24.87], [-17.69, 4.46, 25.1], [-14.62, 4.46, 25.37], [-15.23, 5.78, 26.1], [-15.25, 3.14, 26.09], [-14.28, 1.5, 26.42], [-3.27, 3.09, 50.34], [-3.28, 0.03, 50.2], [-5.42, 4.54, 50.01], [-5.67, 1.55, 49.77], [-11.99, 0.93, 49.75], [-13.18, 4.55, 49.56], [-3.69, 1.61, 49.34], [-2.15, 1.62, 48.15], [-7.27, 3.33, 48.26], [-4.55, 3.04, 47.88], [-2.43, 4.57, 48.19], [-11.41, 3.33, 48.13], [-14.1, 2.74, 47.95], [-12.15, 1.54, 48.01], [-9.31, 4.75, 48.43], [-18.67, 1.58, 48.03], [-6.27, 1.76, 47.85], [-4.67, 0.33, 47.7], [-7.58, 0.42, 47.64], [-16.41, 4.46, 46.9], [-13.56, 0.11, 47.73], [-10.78, 0.53, 47.23], [-16.29, 0.96, 47.48], [-0.2, 5.52, 46.66], [-14.71, 1.46, 46.48], [-5.99, 4.68, 46.07], [-6.21, 2.06, 45.93], [-12.78, 1.85, 45.86], [-18.89, 2.9, 45.94], [-12.22, 4.59, 45.72], [-3.13, 1.58, 45.71], [-15.54, 2.65, 45.27], [-2.52, 4.27, 45.51], [-9.17, 4.22, 45.44], [-9.23, 1.56, 45.53], [-0.58, 4.49, 45.09], [-14.75, 5.8, 45.41], [-17.95, 4.92, 44.11], [-4.34, 5.71, 44.0], [-1.51, 0.04, 43.8], [-18.19, 1.56, 43.79], [-8.17, 0.2, 43.59], [-10.88, 5.71, 43.59], [-9.12, 4.52, 43.56], [-6.06, 1.57, 43.48], [-15.54, 4.53, 43.48], [-3.0, 4.54, 43.4], [-1.24, 3.36, 43.38], [-3.94, 2.91, 43.37], [-12.9, 1.56, 43.17], [-10.61, 3.09, 43.16], [-7.79, 3.35, 42.96], [-13.13, 4.14, 42.86], [-16.62, 2.72, 42.0], [-11.56, 4.56, 41.89], [-2.49, 1.58, 41.64], [-2.88, 4.91, 41.55], [-9.54, 4.81, 41.43], [-16.33, 5.85, 41.38], [-9.43, 1.58, 41.22], [-18.9, 4.51, 41.2], [-12.01, 0.24, 41.06], [-18.79, 1.29, 41.0], [-6.48, 1.18, 40.88], [-6.89, 4.51, 40.79], [-16.76, 1.54, 40.54], [-11.71, 3.38, 40.43], [-15.19, 1.95, 39.58], [-1.58, 2.74, 39.46], [-17.71, 3.01, 39.27], [-15.43, 4.53, 39.26], [-5.42, 3.17, 39.06], [-8.13, 2.73, 39.06], [-6.37, 1.55, 39.03], [-3.31, 4.54, 38.95], [-12.78, 1.56, 38.95], [-0.24, 1.57, 38.87], [-17.44, 0.39, 38.85], [-1.19, 5.88, 38.84], [-10.14, 4.53, 38.64], [-7.86, 0.12, 38.63], [-5.03, 0.38, 38.43], [-10.37, 1.17, 38.33], [-13.86, 5.69, 37.47], [-8.81, 1.59, 37.36], [-18.69, 4.55, 37.1], [-0.12, 1.94, 37.02], [-6.78, 1.84, 36.9], [-13.57, 2.88, 36.84], [-6.67, 4.55, 36.69], [-16.14, 1.54, 36.67], [-9.25, 3.21, 36.53], [-16.04, 4.26, 36.47], [-3.73, 4.15, 36.35], [-4.13, 1.54, 36.26], [-14.0, 4.51, 36.01], [-8.95, 0.4, 35.9], [-12.44, 4.92, 35.05], [-17.78, 5.71, 34.93], [-14.95, 0.04, 34.74], [-12.68, 1.56, 34.73], [-2.66, 0.2, 34.53], [-5.37, 5.71, 34.53], [-3.61, 4.52, 34.5], [-0.55, 1.57, 34.42], [-10.03, 4.53, 34.42], [-16.44, 4.54, 34.34], [-14.68, 3.36, 34.32], [-17.39, 2.91, 34.31], [-7.39, 1.56, 34.1], [-5.1, 3.09, 34.1], [-2.28, 3.35, 33.9], [-7.62, 4.14, 33.8], [-10.95, 3.28, 32.46], [-6.05, 4.59, 32.82], [-16.09, 1.56, 32.4], [-16.43, 4.85, 32.47], [-4.11, 4.83, 32.41], [-10.14, 0.53, 32.7], [-3.59, 1.58, 32.38], [-13.37, 4.43, 32.02], [-6.74, 0.2, 31.94], [-12.94, 1.28, 31.91], [-18.86, 1.29, 31.94], [-0.29, 4.45, 31.87], [-10.88, 1.68, 31.39], [-6.34, 3.5, 31.26], [-9.24, 2.14, 30.51], [-14.86, 2.51, 30.22], [-11.99, 2.88, 30.05], [-9.25, 4.67, 30.98], [-18.16, 3.07, 29.85], [-1.98, 2.78, 30.29], [-0.13, 1.45, 30.06], [-16.16, 4.34, 28.81], [-6.87, 1.58, 29.83], [-13.39, 1.43, 29.84], [-11.36, 0.23, 30.06], [-14.12, 5.6, 29.74], [-4.22, 4.46, 29.82], [-1.81, 0.12, 30.19], [-17.96, 0.08, 29.53], [-4.44, 1.27, 30.03], [-2.87, 1.46, 28.92], [-12.19, 4.5, 28.08], [-13.18, 1.65, 27.95], [-0.94, 1.57, 28.16], [-1.19, 4.42, 28.13], [-3.56, 2.83, 27.85], [-3.41, 0.08, 27.78]], "relaxed_positions_A": [[-12.04, 4.46, 7.26], [-12.89, 0.15, 7.47], [-12.89, 2.82, 7.47], [-12.24, 1.49, 8.14], [-10.65, 1.49, 8.3], [-10.75, 4.46, 8.65], [-14.25, 2.93, 9.13], [-14.25, 0.05, 9.13], [-12.95, 1.49, 9.66], [-13.1, 4.46, 10.05], [-11.49, 4.46, 10.15], [-10.79, 5.75, 10.84], [-10.79, 3.16, 10.84], [-11.83, 1.49, 11.38], [-14.17, 4.46, 11.95], [-13.16, 0.19, 12.56], [-13.16, 2.78, 12.56], [-13.87, 1.49, 13.26], [-10.75, 1.49, 13.29], [-10.53, 4.46, 13.66], [-11.85, 2.97, 14.21], [-11.85, 0.0, 14.21], [-13.16, 1.49, 14.76], [-12.95, 4.46, 15.14], [-9.83, 4.46, 15.17], [-10.54, 5.75, 15.87], [-10.54, 3.16, 15.87], [-9.52, 1.49, 16.48], [-11.89, 4.46, 17.01], [-12.91, 0.19, 17.62], [-12.91, 2.78, 17.62], [-12.2, 1.49, 18.32], [-10.58, 1.49, 18.35], [-10.8, 4.46, 18.72], [-14.22, 2.97, 19.27], [-14.22, 0.0, 19.27], [-12.9, 1.49, 19.82], [-13.12, 4.46, 20.2], [-11.5, 4.46, 20.22], [-10.79, 5.75, 20.93], [-10.79, 3.16, 20.93], [-11.8, 1.49, 21.52], [-14.2, 4.46, 22.09], [-13.15, 0.19, 22.67], [-13.14, 2.79, 22.68], [-13.86, 1.49, 23.36], [-10.72, 1.49, 23.55], [-10.58, 4.46, 23.9], [-11.9, 3.01, 24.37], [-11.9, 5.9, 24.36], [-13.14, 1.49, 24.86], [-13.01, 4.46, 25.32], [-9.85, 4.46, 25.39], [-10.55, 5.75, 26.15], [-10.55, 3.18, 26.15], [-9.76, 1.5, 26.23], [-7.3, 4.46, 7.26], [-8.16, 0.15, 7.47], [-8.15, 2.82, 7.47], [-7.5, 1.49, 8.14], [-5.91, 1.49, 8.3], [-6.01, 4.46, 8.65], [-9.51, 2.93, 9.13], [-9.51, 0.05, 9.13], [-8.21, 1.49, 9.66], [-8.36, 4.46, 10.05], [-6.76, 4.46, 10.15], [-6.05, 5.75, 10.84], [-6.05, 3.16, 10.84], [-7.09, 1.49, 11.38], [-9.43, 4.46, 11.95], [-8.42, 0.19, 12.56], [-8.42, 2.78, 12.56], [-9.13, 1.49, 13.26], [-6.01, 1.49, 13.29], [-5.79, 4.46, 13.66], [-7.11, 2.97, 14.21], [-7.11, 0.0, 14.21], [-8.43, 1.49, 14.76], [-8.21, 4.46, 15.14], [-5.09, 4.46, 15.17], [-5.8, 5.75, 15.87], [-5.8, 3.16, 15.87], [-4.78, 1.49, 16.48], [-7.15, 4.46, 17.01], [-8.17, 0.19, 17.62], [-8.17, 2.78, 17.62], [-7.46, 1.49, 18.32], [-5.84, 1.49, 18.35], [-6.06, 4.46, 18.72], [-9.48, 2.97, 19.27], [-9.48, 0.0, 19.27], [-8.16, 1.49, 19.82], [-8.38, 4.46, 20.2], [-6.76, 4.46, 20.22], [-6.05, 5.75, 20.93], [-6.05, 3.16, 20.93], [-7.04, 1.48, 21.55], [-9.43, 4.46, 22.11], [-8.43, 0.18, 22.71], [-8.43, 2.79, 22.71], [-9.1, 1.49, 23.4], [-6.02, 1.49, 23.43], [-5.84, 4.46, 23.9], [-7.07, 3.0, 24.46], [-7.06, 5.92, 24.47], [-8.39, 1.49, 24.92], [-8.27, 4.46, 25.29], [-5.09, 4.45, 25.43], [-5.72, 5.83, 26.08], [-5.73, 3.07, 26.05], [-4.56, 1.48, 26.49], [-2.56, 4.46, 7.26], [-3.42, 0.15, 7.47], [-3.41, 2.82, 7.47], [-2.76, 1.49, 8.14], [-1.18, 1.49, 8.3], [-1.27, 4.46, 8.65], [-4.77, 2.93, 9.13], [-4.78, 0.05, 9.13], [-3.47, 1.49, 9.66], [-3.62, 4.46, 10.05], [-2.02, 4.46, 10.15], [-1.31, 5.75, 10.84], [-1.31, 3.16, 10.84], [-2.35, 1.49, 11.38], [-4.69, 4.46, 11.95], [-3.68, 0.19, 12.56], [-3.68, 2.78, 12.56], [-4.39, 1.49, 13.26], [-1.27, 1.49, 13.29], [-1.05, 4.46, 13.66], [-2.37, 2.97, 14.21], [-2.37, 0.0, 14.21], [-3.69, 1.49, 14.76], [-3.47, 4.46, 15.14], [-0.35, 4.46, 15.17], [-1.06, 5.75, 15.87], [-1.06, 3.16, 15.87], [-0.04, 1.49, 16.48], [-2.41, 4.46, 17.01], [-3.43, 0.19, 17.62], [-3.43, 2.78, 17.62], [-2.72, 1.49, 18.32], [-1.1, 1.49, 18.35], [-1.32, 4.46, 18.72], [-4.74, 2.97, 19.27], [-4.74, 0.0, 19.27], [-3.42, 1.49, 19.82], [-3.64, 4.46, 20.2], [-2.02, 4.46, 20.22], [-1.31, 5.75, 20.93], [-1.31, 3.16, 20.93], [-2.34, 1.48, 21.53], [-4.74, 4.46, 22.14], [-3.7, 0.19, 22.63], [-3.7, 2.77, 22.63], [-4.4, 1.48, 23.35], [-1.25, 1.48, 23.39], [-1.1, 4.46, 23.64], [-2.42, 3.01, 24.29], [-2.42, 5.89, 24.3], [-3.62, 1.48, 24.81], [-3.51, 4.45, 25.14], [-0.33, 4.45, 25.08], [-0.97, 5.74, 25.83], [-0.97, 3.15, 25.8], [-0.26, 1.48, 26.33], [-16.78, 4.46, 7.26], [-17.63, 0.15, 7.47], [-17.63, 2.82, 7.47], [-16.98, 1.49, 8.14], [-15.39, 1.49, 8.3], [-15.49, 4.46, 8.65], [-0.04, 2.93, 9.13], [-0.04, 0.05, 9.13], [-17.69, 1.49, 9.66], [-17.84, 4.46, 10.05], [-16.23, 4.46, 10.15], [-15.53, 5.75, 10.84], [-15.53, 3.16, 10.84], [-16.57, 1.49, 11.38], [-18.91, 4.46, 11.95], [-17.89, 0.19, 12.56], [-17.89, 2.78, 12.56], [-18.61, 1.49, 13.26], [-15.49, 1.49, 13.29], [-15.27, 4.46, 13.66], [-16.59, 2.97, 14.21], [-16.59, 0.0, 14.21], [-17.9, 1.49, 14.76], [-17.69, 4.46, 15.14], [-14.57, 4.46, 15.17], [-15.28, 5.75, 15.87], [-15.28, 3.16, 15.87], [-14.26, 1.49, 16.48], [-16.63, 4.46, 17.01], [-17.65, 0.19, 17.62], [-17.65, 2.78, 17.62], [-16.94, 1.49, 18.32], [-15.32, 1.49, 18.35], [-15.53, 4.46, 18.72], [0.0, 2.97, 19.27], [0.0, 0.0, 19.27], [-17.64, 1.49, 19.82], [-17.86, 4.46, 20.2], [-16.24, 4.46, 20.22], [-15.53, 5.75, 20.93], [-15.53, 3.16, 20.93], [-16.56, 1.49, 21.53], [-18.91, 4.46, 22.02], [-17.87, 0.19, 22.67], [-17.87, 2.78, 22.67], [-18.6, 1.49, 23.36], [-15.46, 1.49, 23.44], [-15.26, 4.46, 23.86], [-16.6, 2.99, 24.35], [-16.6, 5.93, 24.35], [-17.87, 1.48, 24.88], [-17.69, 4.46, 25.12], [-14.62, 4.46, 25.39], [-15.24, 5.78, 26.12], [-15.26, 3.14, 26.11], [-14.29, 1.5, 26.43], [-3.29, 3.09, 50.32], [-3.29, 0.03, 50.18], [-5.43, 4.54, 49.99], [-5.69, 1.55, 49.75], [-12.01, 0.93, 49.74], [-13.19, 4.55, 49.54], [-3.7, 1.61, 49.32], [-2.16, 1.62, 48.13], [-7.28, 3.33, 48.24], [-4.56, 3.04, 47.86], [-2.44, 4.57, 48.17], [-11.43, 3.33, 48.11], [-14.12, 2.74, 47.93], [-12.16, 1.54, 47.99], [-9.32, 4.75, 48.41], [-18.68, 1.58, 48.01], [-6.28, 1.76, 47.83], [-4.68, 0.33, 47.68], [-7.59, 0.42, 47.62], [-16.43, 4.46, 46.88], [-13.57, 0.11, 47.71], [-10.79, 0.53, 47.21], [-16.3, 0.96, 47.46], [-0.22, 5.52, 46.64], [-14.72, 1.46, 46.46], [-6.01, 4.68, 46.05], [-6.22, 2.06, 45.91], [-12.79, 1.85, 45.84], [-18.9, 2.9, 45.92], [-12.24, 4.59, 45.7], [-3.14, 1.58, 45.69], [-15.56, 2.65, 45.25], [-2.54, 4.27, 45.49], [-9.18, 4.22, 45.42], [-9.24, 1.56, 45.51], [-0.59, 4.49, 45.07], [-14.76, 5.8, 45.39], [-17.96, 4.92, 44.09], [-4.35, 5.71, 43.98], [-1.52, 0.04, 43.78], [-18.2, 1.56, 43.77], [-8.19, 0.2, 43.57], [-10.9, 5.71, 43.57], [-9.14, 4.52, 43.54], [-6.08, 1.57, 43.46], [-15.55, 4.53, 43.46], [-3.01, 4.54, 43.38], [-1.25, 3.36, 43.36], [-3.96, 2.91, 43.35], [-12.91, 1.56, 43.15], [-10.63, 3.09, 43.14], [-7.8, 3.35, 42.94], [-13.14, 4.14, 42.84], [-16.63, 2.72, 41.99], [-11.58, 4.56, 41.87], [-2.5, 1.58, 41.62], [-2.89, 4.91, 41.53], [-9.55, 4.81, 41.41], [-16.34, 5.85, 41.36], [-9.44, 1.58, 41.2], [-18.91, 4.51, 41.18], [-12.02, 0.24, 41.04], [-18.81, 1.29, 40.98], [-6.5, 1.18, 40.86], [-6.9, 4.51, 40.77], [-16.77, 1.54, 40.52], [-11.72, 3.38, 40.41], [-15.21, 1.95, 39.56], [-1.6, 2.74, 39.45], [-17.72, 3.01, 39.25], [-15.45, 4.53, 39.24], [-5.43, 3.17, 39.04], [-8.14, 2.74, 39.04], [-6.38, 1.55, 39.01], [-3.32, 4.54, 38.93], [-12.8, 1.56, 38.93], [-0.25, 1.57, 38.85], [-17.45, 0.39, 38.83], [-1.2, 5.88, 38.82], [-10.16, 4.53, 38.62], [-7.87, 0.12, 38.61], [-5.05, 0.38, 38.41], [-10.39, 1.17, 38.31], [-13.87, 5.69, 37.45], [-8.82, 1.59, 37.34], [-18.7, 4.55, 37.08], [-0.13, 1.94, 37.0], [-6.79, 1.84, 36.88], [-13.59, 2.88, 36.82], [-6.69, 4.55, 36.67], [-16.16, 1.54, 36.65], [-9.26, 3.21, 36.51], [-16.05, 4.26, 36.45], [-3.74, 4.15, 36.33], [-4.15, 1.54, 36.24], [-14.02, 4.51, 35.99], [-8.96, 0.4, 35.88], [-12.45, 4.92, 35.03], [-17.8, 5.71, 34.91], [-14.97, 0.04, 34.72], [-12.69, 1.56, 34.71], [-2.67, 0.2, 34.51], [-5.38, 5.71, 34.51], [-3.63, 4.52, 34.48], [-0.56, 1.57, 34.4], [-10.04, 4.53, 34.4], [-16.45, 4.54, 34.32], [-14.7, 3.36, 34.3], [-17.4, 2.91, 34.29], [-7.4, 1.56, 34.08], [-5.12, 3.09, 34.08], [-2.29, 3.35, 33.88], [-7.63, 4.14, 33.78], [-10.93, 3.27, 32.44], [-6.07, 4.59, 32.8], [-16.1, 1.56, 32.39], [-16.44, 4.85, 32.46], [-4.12, 4.82, 32.4], [-10.12, 0.53, 32.68], [-3.63, 1.58, 32.37], [-13.37, 4.42, 32.01], [-6.74, 0.21, 31.93], [-12.95, 1.26, 31.91], [-18.86, 1.29, 31.94], [-0.3, 4.44, 31.86], [-10.88, 1.66, 31.36], [-6.37, 3.51, 31.23], [-9.26, 2.13, 30.44], [-14.88, 2.51, 30.23], [-12.01, 2.88, 30.06], [-9.23, 4.66, 30.98], [-18.17, 3.07, 29.85], [-2.0, 2.78, 30.29], [-0.13, 1.44, 30.06], [-16.16, 4.33, 28.78], [-6.9, 1.57, 29.77], [-13.41, 1.43, 29.84], [-11.36, 0.22, 30.05], [-14.13, 5.6, 29.76], [-4.22, 4.46, 29.82], [-1.81, 0.12, 30.2], [-17.96, 0.08, 29.52], [-4.46, 1.27, 30.02], [-2.88, 1.46, 28.91], [-12.21, 4.5, 28.07], [-13.19, 1.65, 27.96], [-0.95, 1.57, 28.16], [-1.21, 4.42, 28.12], [-3.56, 2.83, 27.84], [-3.4, 0.07, 27.78]], "largest_force_eV_per_A": 0.026}, "notes_on_the_results": {"warnings": ["Ba₄Ta₂O₉'s bare levels, and so the dipole, are those of its partly filled plane, and may be far from a real surface's. So may the line-up, where the crystals hardly bond.", "The joined cell has rearranged, moving an atom of Ba in Ba₄Ta₂O₉ by 1.3 Å, and another search could end elsewhere.", "In the joined cell, through much of the slab of Ba₄Ta₂O₉, some distances between neighbours have changed by about 0.7 Å beyond any strain, so it may no longer have the structure that is named."]}, "run_times": ["structure search with the learned potential PET-MAD and D3 (374 atoms): 1,819 s on 16 vCPUs (AMD EPYC).", "r²SCAN+rVV10 potentials and edges of a bulk crystal in our DFT code, 2 runs (28 to 30 atoms): 7 to 9 s each on 16 vCPUs (AMD EPYC, Intel Xeon).", "HSE06 band edges of a bulk crystal in our DFT code (28 atoms): 14 s on 16 vCPUs (Intel Xeon).", "HSE06 band edges of a bulk crystal in our DFT code (30 atoms): 21 s on 60 vCPUs (AMD EPYC).", "r²SCAN+rVV10 relaxation of a slab in our DFT code (374 atoms): 2,710 s on 60 vCPUs (Intel Xeon).", "r²SCAN+rVV10 single point of a slab in our DFT code (374 atoms): 378 s on 60 vCPUs (AMD EPYC).", "r²SCAN+rVV10 relaxation of a slab in our DFT code, 2 runs (150 to 224 atoms): 279 to 375 s each on 16 vCPUs (AMD EPYC, Intel Xeon).", "r²SCAN+rVV10 single point of a slab in our DFT code, 2 runs (150 to 224 atoms): 188 to 190 s each on 16 vCPUs (AMD EPYC)."]}